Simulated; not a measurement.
{"series": "Ordered monolayers: R = phenyl; bare Cu(111); 3.64 molecules per nm²", "what_changes": "the head", "about": "These values are gathered from the members' own records, and the series may have further members that aren't given here. A pair of members is compared in the methods that have both. The methods disagree on it if two put it in opposite orders, each by more than any stated margin, and it's otherwise too close to tell if one is within that margin. Signs are counted likewise. A percentage is null where the mean size is within the margin. Agreement between methods doesn't show that they're right.", "quantities": [{"quantity": "the energy of the equation, per molecule, in eV", "methods_and_checks": ["Plane-wave PAW DFT in VASP 6.6.1, at 0 K with no vibrations. rev-vdW-DF2 relaxed the structures, and r²SCAN+rVV10, optB88-vdW and BEEF-vdW are single points on those. These calculations missed our marks against measured monolayers, as their changes of work function are off by 69 to 87%, mostly too negative, and their energies are unchecked. A second, harder search of 55 random layers found a packing over 0.1 eV lower for 3 of them, by up to 0.3 eV (16%). It moved their changes of work function, which depend strongly on the packing, by about 0.14 eV (12%) on average, and by up to 1.6 eV."], "members": [{"member": "R–COOH → RCOO* + ½ H₂", "rev-vdW-DF2": -0.88, "r²SCAN+rVV10": -1.12, "optB88-vdW": -1.09, "BEEF-vdW": -0.67}, {"member": "R–C≡CH → RCC* + ½ H₂", "rev-vdW-DF2": -1.04, "r²SCAN+rVV10": -1.33, "optB88-vdW": -1.11, "BEEF-vdW": -0.63}, {"member": "R–NH₂ → RNH₂*", "rev-vdW-DF2": -0.86, "r²SCAN+rVV10": -1.02, "optB88-vdW": -1.01, "BEEF-vdW": -0.5}, {"member": "R–OH → RO* + ½ H₂", "rev-vdW-DF2": -0.47, "r²SCAN+rVV10": -0.71, "optB88-vdW": -0.65, "BEEF-vdW": -0.11}, {"member": "R–PO(OH)₂ → RPO₃* + H₂", "rev-vdW-DF2": -0.55, "r²SCAN+rVV10": -0.88, "optB88-vdW": -0.81, "BEEF-vdW": -0.12}, {"member": "R–PO(OH)₂ → RPO₃H* + ½ H₂", "rev-vdW-DF2": -1.62, "r²SCAN+rVV10": -1.95, "optB88-vdW": -1.87, "BEEF-vdW": -1.07}, {"member": "R–SH → RS* + ½ H₂", "rev-vdW-DF2": -1.41, "r²SCAN+rVV10": -1.66, "optB88-vdW": -1.51, "BEEF-vdW": -0.96}, {"member": "R–SO₃H → RSO₃* + ½ H₂", "rev-vdW-DF2": -1.12, "r²SCAN+rVV10": -1.43, "optB88-vdW": -1.39, "BEEF-vdW": -0.81}], "agreement": {"margin": 0.1, "all methods": {"on_each_member's_sign": {"agree": 8, "disagree": 0}, "on_each_pair's_order": {"agree": 23, "disagree": 0, "too_close_to_tell": 5}}, "r²SCAN+rVV10 against rev-vdW-DF2": {"on_each_member's_sign": {"agree": 8, "disagree": 0}, "on_each_pair's_order": {"agree": 25, "disagree": 0, "too_close_to_tell": 3}, "mean_difference": -0.269, "mean_absolute_difference_as_percent_of_the_mean_size": 27.0, "mean_absolute_difference_in_changes_between_members_as_percent_of_their_mean_size": 14.2}, "optB88-vdW against rev-vdW-DF2": {"on_each_member's_sign": {"agree": 8, "disagree": 0}, "on_each_pair's_order": {"agree": 23, "disagree": 0, "too_close_to_tell": 5}, "mean_difference": -0.186, "mean_absolute_difference_as_percent_of_the_mean_size": 18.7, "mean_absolute_difference_in_changes_between_members_as_percent_of_their_mean_size": 19.0}, "BEEF-vdW against rev-vdW-DF2": {"on_each_member's_sign": {"agree": 8, "disagree": 0}, "on_each_pair's_order": {"agree": 24, "disagree": 0, "too_close_to_tell": 4}, "mean_difference": 0.385, "mean_absolute_difference_as_percent_of_the_mean_size": 38.7, "mean_absolute_difference_in_changes_between_members_as_percent_of_their_mean_size": 25.1}}}, {"quantity": "the change of work function, in eV", "methods_and_checks": ["Plane-wave PAW DFT in VASP 6.6.1, at 0 K with no vibrations. rev-vdW-DF2 relaxed the structures, and r²SCAN+rVV10, optB88-vdW and BEEF-vdW are single points on those. These calculations missed our marks against measured monolayers, as their changes of work function are off by 69 to 87%, mostly too negative, and their energies are unchecked. A second, harder search of 55 random layers found a packing over 0.1 eV lower for 3 of them, by up to 0.3 eV (16%). It moved their changes of work function, which depend strongly on the packing, by about 0.14 eV (12%) on average, and by up to 1.6 eV."], "members": [{"member": "R–COOH → RCOO* + ½ H₂", "rev-vdW-DF2": -1.09, "r²SCAN+rVV10": -1.16, "optB88-vdW": -1.04, "BEEF-vdW": -0.93}, {"member": "R–C≡CH → RCC* + ½ H₂", "rev-vdW-DF2": -1.57, "r²SCAN+rVV10": -1.64, "optB88-vdW": -1.5, "BEEF-vdW": -1.43}, {"member": "R–NH₂ → RNH₂*", "rev-vdW-DF2": -1.77, "r²SCAN+rVV10": -1.83, "optB88-vdW": -1.72, "BEEF-vdW": -1.67}, {"member": "R–OH → RO* + ½ H₂", "rev-vdW-DF2": -0.56, "r²SCAN+rVV10": -0.57, "optB88-vdW": -0.52, "BEEF-vdW": -0.38}, {"member": "R–PO(OH)₂ → RPO₃* + H₂", "rev-vdW-DF2": -0.84, "r²SCAN+rVV10": -0.84, "optB88-vdW": -0.77, "BEEF-vdW": -0.63}, {"member": "R–PO(OH)₂ → RPO₃H* + ½ H₂", "rev-vdW-DF2": -1.31, "r²SCAN+rVV10": -1.38, "optB88-vdW": -1.25, "BEEF-vdW": -1.16}, {"member": "R–SH → RS* + ½ H₂", "rev-vdW-DF2": -1.01, "r²SCAN+rVV10": -1.05, "optB88-vdW": -0.92, "BEEF-vdW": -0.84}, {"member": "R–SO₃H → RSO₃* + ½ H₂", "rev-vdW-DF2": -0.67, "r²SCAN+rVV10": -0.7, "optB88-vdW": -0.62, "BEEF-vdW": -0.5}], "agreement": {"margin": 0.3, "all methods": {"on_each_member's_sign": {"agree": 8, "disagree": 0}, "on_each_pair's_order": {"agree": 17, "disagree": 0, "too_close_to_tell": 11}}, "r²SCAN+rVV10 against rev-vdW-DF2": {"on_each_member's_sign": {"agree": 8, "disagree": 0}, "on_each_pair's_order": {"agree": 18, "disagree": 0, "too_close_to_tell": 10}, "mean_difference": -0.0437, "mean_absolute_difference_as_percent_of_the_mean_size": 4.0, "mean_absolute_difference_in_changes_between_members_as_percent_of_their_mean_size": 6.4}, "optB88-vdW against rev-vdW-DF2": {"on_each_member's_sign": {"agree": 8, "disagree": 0}, "on_each_pair's_order": {"agree": 17, "disagree": 0, "too_close_to_tell": 11}, "mean_difference": 0.06, "mean_absolute_difference_as_percent_of_the_mean_size": 5.4, "mean_absolute_difference_in_changes_between_members_as_percent_of_their_mean_size": 3.6}, "BEEF-vdW against rev-vdW-DF2": {"on_each_member's_sign": {"agree": 8, "disagree": 0}, "on_each_pair's_order": {"agree": 18, "disagree": 0, "too_close_to_tell": 10}, "mean_difference": 0.16, "mean_absolute_difference_as_percent_of_the_mean_size": 14.5, "mean_absolute_difference_in_changes_between_members_as_percent_of_their_mean_size": 7.2}}}]}